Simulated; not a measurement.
{"formula": "Ag10Ge3S11", "space_group": "P-1", "property": "band gap", "method": {"name": "HSE06, without phonons or spin–orbit coupling, but for the values that name the coupling", "program": "dft", "known_error": "In our tests on 80 compounds of Cu or Ag, HSE06 missed the measured gap by 0.35 eV on average, and was usually too narrow."}, "notes": ["HSE06's band edges were sought on its k-mesh, at points where the ground state's bands lie at or near their edges, and where its own levels pointed to a narrower gap. So a place that symmetry doesn't fix is usually taken from those bands, and is only rough.", "Coordinates of k are in the reciprocal axes of the conventional cell."], "structure": {"cell": {"a": 6.477, "b": 12.462, "c": 13.691, "alpha": 69.1, "beta": 80.61, "gamma": 79.34}, "sites": [["Ag", "2i", 0.0079, 0.265, 0.3139], ["Ag", "2i", 0.061, 0.6894, 0.4701], ["Ag", "2i", 0.1016, 0.9652, 0.6527], ["Ag", "2i", 0.209, 0.5831, 0.0335], ["Ag", "2i", 0.2369, 0.4003, 0.8299], ["Ag", "2i", 0.29, 0.8373, 0.1227], ["Ag", "2i", 0.2838, 0.3591, 0.6298], ["Ag", "2i", 0.3201, 0.0258, 0.8994], ["Ag", "2i", 0.3316, 0.7312, 0.8104], ["Ag", "2i", 0.3995, 0.9653, 0.2949], ["Ge", "2i", 0.1953, 0.181, 0.0641], ["Ge", "2i", 0.2982, 0.5154, 0.3017], ["Ge", "2i", 0.4849, 0.2067, 0.4598], ["S", "2i", 0.0261, 0.3349, 0.1064], ["S", "2i", 0.0302, 0.5277, 0.6614], ["S", "2i", 0.1062, 0.0135, 0.1808], ["S", "2i", 0.1089, 0.2057, 0.9057], ["S", "2i", 0.1823, 0.8682, 0.5148], ["S", "2i", 0.2819, 0.1532, 0.6133], ["S", "2i", 0.3228, 0.6872, 0.3084], ["S", "2i", 0.3951, 0.1719, 0.3283], ["S", "2i", 0.4554, 0.8217, 0.9462], ["S", "2i", 0.4757, 0.4971, 0.1537], ["S", "2i", 0.4842, 0.3977, 0.4341]], "relaxed_in": "r²SCAN", "starting_structure": "a guess, made by putting other elements into another crystal's structure, and relaxing or resizing it with learned potentials"}, "values": {"band_gap_eV": 1.83, "gap_type": "indirect", "valence_top_at": "near k = (0.5, 0.56, 0.33)", "conduction_bottom_at": "Γ", "least_direct_gap_eV": 2.08, "least_direct_gap_at": "Γ", "band_gap_with_spin_orbit_eV": 1.82}, "ground_state": {"method": "r²SCAN", "program": "dft", "energy_above_hull_meV_per_atom": 1, "band_gap_eV": 1.2, "magnetic_order": "none"}, "notes_on_the_results": {"notes": ["The gap with spin–orbit coupling is HSE06's, less the 0.01 eV that the coupling takes from the gap in r²SCAN on this structure."]}, "run_times": {"this_property": ["HSE06 single point with band energies (48 atoms, 4 k-points, bands at 7 k-points): 57 s on 32 vCPUs (AMD EPYC).", "r²SCAN+SOC single point with band energies (48 atoms, 12 k-points, with a search for the band edges over many further k-points): 64 s on 16 vCPUs (AMD EPYC).", "Together these used 47 vCPU-minutes.", "Of these, the runs added for a study of the band edges with spin–orbit coupling (methods run: r²SCAN+SOC) used 17 vCPU-minutes.", "A calculation may also rest on runs that weren't added for it."]}}